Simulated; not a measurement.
{"material": "P-1 HfZrO₄(110) [baddeleyite (110)] on R3c LiTaO₃(11-20)", "family": "junctions of semiconductors and insulators", "design": {"substrate": "LiTaO3", "film": "HfZrO4", "fit": 1}, "method": "One abrupt interface between two stoichiometric slabs in vacuum, at 0 K, with the film strained to the substrate. Indices are on the axes of each space group's standard setting. Each crystal was relaxed beforehand in r²SCAN+rVV10 in VASP. The learned potential PET-MAD ranked its faces and endings, and with D3 chose the arrangement, and but for magnetic metals and some other magnets set the film's thinning and inner displacements and each slab's far face, which DFT holds as they are. r²SCAN+rVV10 in our DFT code (PAW, 480 eV, dipole correction) relaxed up to 6 Å on each side of the interface, and the same atoms of each slab alone, for up to three pairs of endings. The values are those of the pair with the highest work of separation less the cost of its two cuts, which is the potential's less what the bare slabs gain in DFT. Band edges are those of the unstrained bulk crystals in HSE06, plus any spin–orbit shift from r²SCAN in VASP, lined up by the atoms' potentials in each slab's middle, and followed to the interface along any field there.", "check_against_measurements": {"summary": "The valence offsets were compared with published measurements on 103 pairs, whatever face was measured, and the conduction offsets on 40, many of them derived from measured gaps. They were 0.91 and 0.93 eV off (root mean square). Half of the valence offsets were within 0.38 eV, but 19 missed by over 1 eV, and the worst by 3.9 eV. Sorted afterwards, those with a face that is said to be made neutral by a partly filled plane, or with a warning of a field, did no better than predicting no change, and those with a gap of over 6 eV were about 1.2 eV off. The work and the dipole are unchecked. About a fifth of the library was added after this comparison: most of its magnets, ordered alloys and semimetals, every crystal of over 24 atoms, and those with Pr, Nd or a noble gas.", "properties": {"valence offset": {"bar": "missed, with a mean error in a change of 0.92 eV, against a bar of 0.35 and 1.76 for predicting no change", "least_change_taken_as_resolved": "0.95 eV"}, "conduction offset": {"bar": "missed, with a mean error in a change of 0.70 eV, against a bar of 0.35 and 1.42 for predicting no change", "least_change_taken_as_resolved": "0.95 eV"}}}, "known_limit": "Our DFT code often warns that a k-mesh, which is shifted off Γ, lacks the crystal's symmetry. For 107 bulk crystals with that warning, the HSE06 gaps were within 0.1 eV of VASP's. Its effect on the slabs is untested.", "warnings": ["HfZrO₄ is a small ordered cell, which stands for a crystal whose mixed atoms are usually disordered. Its gap and band edges may differ from a random one's by a few tenths of an eV.", "Nothing tests how far the two crystals would react in time, or whether this interface could be grown. Other faces, endings or oxygen contents can give very different values."], "caution": "Some of these results are doubtful; see the notes after them.", "substrate": {"formula": "LiTaO3", "space_group": "R3c", "lattice_lengths_A": [5.113, 5.113, 13.757], "face": "(11-20)", "cells_in_the_ending": 1, "outer_planes_before_relaxing": "O₂, O at 0.3 Å, Li₂Ta₂ at 1.0 Å, O₂ at 1.8 Å", "on_the_relaxed_bare_face": "each element's outermost atom lies at a depth of 0.0 Å for O, 0.7 Å for Li and 0.9 Å for Ta", "hse06_gap_eV": 5.24, "r2scan_rvv10_gap_without_spin_orbit_coupling_eV": 4.32, "spin_orbit_coupling_included": true, "bare_ionisation_energy_eV": 8.36, "bare_electron_affinity_eV": 3.12}, "film": {"formula": "HfZrO4", "space_group": "P-1", "lattice_lengths_A": [5.118, 5.194, 5.295], "face": "(110)", "cells_in_the_ending": 1, "outer_planes_before_relaxing": "ZrO₃, Hf at 0.5 Å, O at 0.8 Å, O at 1.5 Å", "on_the_relaxed_bare_face": "each element's outermost atom lies at a depth of 0.0 Å for O, 0.4 Å for Zr and 0.5 Å for Hf", "note": "The lattice lengths are the unstrained crystal's, and the bare levels the strained film's.", "hse06_gap_eV": 5.37, "r2scan_rvv10_gap_without_spin_orbit_coupling_eV": 4.29, "spin_orbit_coupling_included": true, "bare_ionisation_energy_eV": 6.97, "bare_electron_affinity_eV": 1.6}, "fit": "1 cell of HfZrO₄(110) on 1 of LiTaO₃(11-20), with [001] along [1-10-1], in 40.6 Å² and 140 atoms; the film is strained by +4.2% and +1.7% in the plane and −2.0% along its normal", "values": {"valence_offset_eV": 0.32, "conduction_offset_eV": 0.44, "work_of_separation_J_per_m2": 2.3, "shortest_distance_across_A": 1.94, "interface_dipole_eV": -1.08, "alignment": "staggered (type II), with the lower conduction edge in LiTaO₃ and the higher valence edge in HfZrO₄"}, "standard_errors": {}, "definitions": {"valence_offset_eV": "The film's valence edge less the substrate's.", "conduction_offset_eV": "The film's conduction edge less the substrate's.", "work_of_separation_J_per_m2": "The energy to part the interface into two relaxed slabs, with the film still strained.", "shortest_distance_across_A": "The shortest distance between an atom of the substrate and one of the film.", "interface_dipole_eV": "How far joining raises the film's levels against the substrate's, from where a common vacuum level puts them."}, "search": ["the learned potential PET-MAD, with D3's dispersion, relaxed 32 placings of 2 pairs of endings, and has a work of separation of 2.29 J/m² for this one", "LiTaO₃ ends, before relaxing and in one cell of its face, in O₂, O at 0.3 Å, Li₂Ta₂ at 1.0 Å, O₂ at 1.8 Å", "HfZrO₄ ends, before relaxing and in one cell of its face, in ZrO₃, Hf at 0.5 Å, O at 0.8 Å, O at 1.5 Å", "HfZrO₄'s indices are on its ordered cell's axes, and its (110) is the (110) face of its parent baddeleyite"], "other_endings": ["in the same DFT with LiTaO₃ ending in O, O at 0.7 Å, O at 1.0 Å, Li₂Ta₂ at 1.6 Å (the cut goes through a plane of O₃, and leaves it partly filled, with O), which ranks 0.56 J/m² behind: valence offset +1.48 eV, conduction offset +1.60 eV, dipole +1.03 eV and work of separation 1.72 J/m², with a bare ionisation energy of 7.42 eV for LiTaO₃ and O–Li nearest across (its joined cell's furthest atom, of Li, moved 2.38 Å; less sure, for a rearranged joined cell, a rearranged bare slab and the start of a reaction or of mixing)"], "bonding": "shortest distance across 1.94 Å (O–Ta, the film's atom first); contacts within 1.17 times their covalent radii and 0.7 Å of both atoms' shortest: O–Ta 4.9 per nm² at 1.94–2.07 Å, Hf–O 2.5 per nm² at 2.01 Å, Zr–O 4.9 per nm² at 2.22–2.24 Å, Zr–Li 2.5 per nm² at 2.85 Å", "structure": {"cell_A": [[5.454, 0.0, 0.0], [0.66, 7.446, 0.0], [0.0, 0.0, 50.4]], "symbols": "O O O Li Li Ta Ta O O O O O O Li Li Ta Ta O O O O O O Li Li Ta Ta O O O O O O Li Li Ta Ta O O O O O O Li Li Ta Ta O O O O O O Li Li Ta Ta O O O O O O Li Li Ta Ta O O O O O O Li Li Ta Ta O O O O O O Zr Hf O O Hf Zr O O O O O O Zr Hf O O Hf Zr O O O O O O Zr Hf O O Hf Zr O O O O O O Zr Hf O O Hf Zr O O O O O O Zr Hf O O Hf Zr O O O", "substrate_atoms": 80, "positions_from_the_learned_potential_A": [[1.46, 1.0, 6.6], [3.68, 5.32, 6.7], [5.58, 3.39, 6.83], [2.63, 3.69, 7.3], [3.29, 7.17, 7.29], [5.25, 5.17, 7.61], [5.5, 1.57, 7.51], [5.44, 7.13, 7.66], [3.5, 2.04, 8.36], [1.66, 4.83, 8.54], [4.47, 4.71, 9.24], [0.75, 1.89, 9.2], [2.9, 7.15, 9.41], [0.18, 0.11, 10.22], [0.43, 3.65, 10.15], [2.66, 1.63, 9.99], [2.77, 5.36, 10.07], [2.5, 3.41, 10.7], [1.07, 5.75, 11.01], [4.1, 1.02, 11.05], [1.32, 1.06, 11.63], [3.78, 5.69, 11.72], [5.24, 3.43, 11.99], [3.09, 3.74, 12.64], [2.76, 0.02, 12.64], [5.59, 5.35, 12.64], [5.26, 1.63, 12.64], [5.57, 7.15, 13.29], [3.44, 1.98, 13.55], [1.66, 4.75, 13.64], [4.39, 4.75, 14.2], [0.72, 1.98, 14.29], [2.84, 7.15, 14.54], [0.03, 0.02, 15.2], [0.36, 3.74, 15.2], [2.53, 1.63, 15.2], [2.86, 5.35, 15.2], [2.51, 3.43, 15.85], [1.05, 5.71, 16.11], [4.06, 1.03, 16.19], [1.33, 1.03, 16.76], [3.77, 5.71, 16.84], [5.24, 3.43, 17.1], [3.09, 3.74, 17.75], [2.76, 0.02, 17.75], [5.59, 5.35, 17.75], [5.26, 1.63, 17.75], [5.57, 7.15, 18.41], [3.44, 1.98, 18.66], [1.66, 4.75, 18.75], [4.39, 4.75, 19.32], [0.72, 1.98, 19.4], [2.84, 7.15, 19.66], [0.03, 0.02, 20.31], [0.36, 3.74, 20.31], [2.53, 1.63, 20.31], [2.86, 5.35, 20.31], [2.51, 3.43, 20.96], [1.03, 5.69, 21.24], [4.08, 1.05, 21.27], [1.34, 1.0, 21.85], [3.76, 5.69, 21.96], [5.28, 3.44, 22.29], [3.07, 3.8, 22.91], [2.79, 0.1, 22.96], [5.56, 5.36, 22.88], [5.27, 1.61, 22.83], [5.5, 7.17, 23.43], [3.45, 2.0, 23.77], [1.67, 4.88, 23.92], [4.3, 4.82, 24.47], [0.8, 1.72, 24.47], [3.44, 7.25, 25.18], [4.98, 0.21, 25.29], [5.54, 3.5, 25.1], [2.63, 1.82, 25.55], [2.77, 5.49, 25.53], [1.7, 3.42, 26.18], [1.1, 6.29, 26.03], [4.26, 2.48, 26.19], [4.42, 6.25, 43.8], [1.49, 6.34, 43.73], [3.41, 1.81, 43.68], [5.81, 4.61, 43.43], [4.97, 0.55, 43.3], [0.55, 2.47, 43.48], [2.07, 4.3, 42.38], [3.04, 6.16, 42.24], [2.28, 2.21, 42.15], [4.72, 4.7, 41.85], [1.08, 0.48, 41.8], [3.81, 0.32, 41.64], [3.43, 2.65, 40.35], [0.67, 2.7, 40.23], [3.08, 5.72, 40.17], [5.02, 0.89, 40.0], [4.83, 4.38, 39.83], [5.77, 6.22, 39.64], [1.31, 0.63, 38.85], [2.21, 2.48, 38.6], [2.06, 6.01, 38.44], [3.98, 1.19, 38.32], [0.89, 4.18, 38.22], [3.6, 4.2, 38.14], [3.34, 6.49, 36.78], [0.59, 6.51, 36.71], [2.29, 2.05, 36.6], [4.88, 4.68, 36.49], [4.07, 0.76, 36.32], [4.97, 2.61, 36.08], [1.2, 4.46, 35.3], [2.1, 6.31, 35.05], [1.29, 2.39, 34.88], [3.87, 5.02, 34.77], [0.12, 0.56, 34.67], [2.83, 0.58, 34.59], [2.57, 2.87, 33.23], [5.28, 2.89, 33.16], [2.19, 5.88, 33.05], [4.11, 1.06, 32.94], [3.96, 4.59, 32.77], [4.86, 6.44, 32.52], [0.42, 0.84, 31.75], [1.32, 2.69, 31.5], [1.16, 6.21, 31.34], [3.11, 1.4, 31.21], [5.45, 4.38, 31.12], [2.71, 4.44, 31.03], [2.45, 6.69, 29.63], [5.1, 6.64, 29.71], [1.41, 2.27, 29.51], [3.96, 4.91, 29.37], [3.17, 1.01, 29.18], [4.06, 2.88, 28.98], [5.75, 4.66, 28.22], [1.13, 6.51, 28.03], [0.37, 2.6, 27.79], [3.11, 5.43, 27.44], [4.81, 0.72, 27.87], [1.96, 1.06, 27.36]], "relaxed_positions_A": [[1.46, 1.0, 6.6], [3.68, 5.32, 6.7], [5.58, 3.39, 6.83], [2.63, 3.69, 7.3], [3.29, 7.17, 7.29], [5.25, 5.17, 7.61], [5.5, 1.57, 7.51], [5.44, 7.13, 7.66], [3.5, 2.04, 8.36], [1.66, 4.83, 8.54], [4.47, 4.71, 9.24], [0.75, 1.89, 9.2], [2.9, 7.15, 9.41], [0.18, 0.11, 10.22], [0.43, 3.65, 10.15], [2.66, 1.63, 9.99], [2.77, 5.36, 10.07], [2.5, 3.41, 10.7], [1.07, 5.75, 11.01], [4.1, 1.02, 11.05], [1.32, 1.06, 11.63], [3.78, 5.69, 11.72], [5.24, 3.43, 11.99], [3.09, 3.74, 12.64], [2.76, 0.02, 12.64], [5.59, 5.35, 12.64], [5.26, 1.63, 12.64], [5.57, 7.15, 13.29], [3.44, 1.98, 13.55], [1.66, 4.75, 13.64], [4.39, 4.75, 14.2], [0.72, 1.98, 14.29], [2.84, 7.15, 14.54], [0.03, 0.02, 15.2], [0.36, 3.74, 15.2], [2.53, 1.63, 15.2], [2.86, 5.35, 15.2], [2.51, 3.43, 15.85], [1.05, 5.71, 16.11], [4.06, 1.03, 16.19], [1.33, 1.03, 16.76], [3.77, 5.71, 16.84], [5.24, 3.43, 17.1], [3.09, 3.74, 17.75], [2.76, 0.02, 17.75], [5.59, 5.35, 17.75], [5.26, 1.63, 17.75], [5.57, 7.15, 18.41], [3.44, 1.98, 18.66], [1.66, 4.75, 18.75], [4.39, 4.75, 19.32], [0.72, 1.98, 19.4], [2.84, 7.15, 19.66], [0.03, 0.02, 20.31], [0.36, 3.74, 20.31], [2.53, 1.63, 20.31], [2.86, 5.35, 20.31], [2.51, 3.43, 20.96], [1.04, 5.69, 21.24], [4.08, 1.05, 21.27], [1.35, 1.01, 21.85], [3.76, 5.69, 21.96], [5.29, 3.44, 22.29], [3.07, 3.79, 22.92], [2.8, 0.1, 22.94], [5.57, 5.36, 22.88], [5.27, 1.6, 22.84], [5.5, 7.17, 23.44], [3.46, 1.99, 23.78], [1.67, 4.87, 23.92], [4.29, 4.82, 24.47], [0.8, 1.72, 24.48], [3.46, 7.25, 25.2], [4.93, 0.18, 25.3], [5.53, 3.51, 25.1], [2.63, 1.83, 25.56], [2.77, 5.48, 25.54], [1.69, 3.42, 26.19], [1.1, 6.3, 26.04], [4.26, 2.5, 26.2], [4.41, 6.26, 43.81], [1.48, 6.34, 43.73], [3.4, 1.81, 43.69], [5.8, 4.61, 43.44], [4.97, 0.55, 43.3], [0.54, 2.47, 43.49], [2.07, 4.31, 42.39], [3.03, 6.16, 42.25], [2.27, 2.22, 42.15], [4.71, 4.7, 41.86], [1.07, 0.48, 41.8], [3.8, 0.33, 41.65], [3.42, 2.65, 40.35], [0.66, 2.7, 40.24], [3.08, 5.72, 40.18], [5.02, 0.89, 40.0], [4.82, 4.38, 39.84], [5.76, 6.23, 39.65], [1.3, 0.64, 38.86], [2.2, 2.49, 38.61], [2.05, 6.02, 38.44], [3.97, 1.19, 38.33], [0.88, 4.18, 38.23], [3.59, 4.21, 38.15], [3.33, 6.49, 36.79], [0.58, 6.51, 36.71], [2.29, 2.06, 36.61], [4.87, 4.68, 36.5], [4.06, 0.76, 36.33], [4.96, 2.62, 36.08], [1.19, 4.46, 35.31], [2.09, 6.32, 35.06], [1.28, 2.4, 34.89], [3.87, 5.02, 34.78], [0.12, 0.57, 34.67], [2.82, 0.59, 34.6], [2.56, 2.87, 33.24], [5.27, 2.9, 33.16], [2.18, 5.89, 33.06], [4.1, 1.06, 32.95], [3.95, 4.59, 32.78], [4.85, 6.44, 32.53], [0.42, 0.84, 31.75], [1.32, 2.69, 31.5], [1.15, 6.22, 31.35], [3.11, 1.4, 31.21], [5.44, 4.38, 31.12], [2.7, 4.45, 31.03], [2.44, 6.7, 29.63], [5.1, 6.65, 29.72], [1.4, 2.27, 29.52], [3.97, 4.91, 29.38], [3.17, 1.02, 29.19], [4.06, 2.88, 29.0], [5.75, 4.67, 28.23], [1.13, 6.51, 28.04], [0.35, 2.6, 27.79], [3.12, 5.42, 27.45], [4.81, 0.72, 27.87], [1.96, 1.06, 27.36]], "largest_force_eV_per_A": 0.032}, "notes_on_the_results": {"warnings": ["The joined cell has rearranged, moving an atom of O in LiTaO₃ by 1.5 Å, and another search could end elsewhere."]}, "run_times": ["structure search with the learned potential PET-MAD and D3 (140 atoms): 299 s on 16 vCPUs (Intel Xeon).", "r²SCAN+rVV10 potentials and edges of a bulk crystal in our DFT code, 2 runs (10 to 12 atoms): 6 to 17 s each on 16 vCPUs (AMD EPYC, Intel Xeon).", "HSE06 band edges of a bulk crystal in our DFT code, 2 runs (10 to 12 atoms): 9 to 10 s each on 16 vCPUs (AMD EPYC).", "r²SCAN+rVV10 relaxation of a slab in our DFT code, 5 runs (60 to 140 atoms): 54 to 413 s each on 16 vCPUs (Intel Xeon).", "r²SCAN+rVV10 single point of a slab in our DFT code, 5 runs (60 to 140 atoms): 44 to 317 s each on 16 vCPUs (Intel Xeon)."]}